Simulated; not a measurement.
{"formula": "MgSb2F12", "space_group": "C2", "property": "Bader charges", "method": {"name": "r²SCAN+rVV10, with Bader's analysis of the density", "program": "our DFT code", "known_error": "In our tests on over 100 crystals, our DFT code's and VASP's mean charges of an element differed by 0.01 e in the median, and by about 0.3 e at most, in perchlorates, where our DFT code's match a calculation with all the electrons."}, "notes": ["Sites are numbered by element in the order of the structure's list, and are given only where an element's atoms differ by 0.05 e or more.", "A Bader charge is not an oxidation state: in a salt it's usually smaller, and in an alloy it also counts how the atoms share the space.", "Our own script averages the atoms' charges, and gives any maximum of the density on a bond between two like atoms of a non-metal or metalloid to those atoms.", "The values leave out spin–orbit coupling.", "The remaining notes are on the crystal's structure and ground state.", "The gap of a halide in r²SCAN+rVV10 is typically 25 to 35% too narrow, by our tests."], "caution": "The crystal's structure or ground state is in some doubt; see the notes after the results.", "structure": {"cell": {"a": 4.894, "b": 8.456, "c": 9.285, "beta": 100.61}, "sites": [["Mg", "2a", 0, 0, 0], ["Sb", "4c", 0.0932, 0.6668, 0.2653], ["F", "4c", 0.0931, 0.8254, 0.8723], ["F", "4c", 0.1255, 0.5188, 0.872], ["F", "4c", 0.1487, 0.1558, 0.8724], ["F", "4c", 0.1986, 0.6712, 0.6326], ["F", "4c", 0.202, 0.3289, 0.6339], ["F", "4c", 0.2149, 0.0009, 0.6329]], "relaxed_in": "r²SCAN+rVV10", "starting_structure": "a guess, made by putting other elements into another crystal's structure, and relaxing or resizing it with learned potentials"}, "values": {"mean_charges_e": {"Mg": 1.81, "Sb": 3.4, "F": -0.72}, "charges_of_unlike_sites_e": {"F1": -0.77, "F2": -0.77, "F3": -0.77, "F4": -0.68, "F5": -0.66, "F6": -0.66}, "mean_basin_volumes_Å3": {"Mg": 4.6, "Sb": 8.2, "F": 14.0}}, "ground_state": {"method": "r²SCAN+rVV10", "program": "our DFT code", "energy_above_hull_meV_per_atom": 9, "magnetic_order": "none"}, "notes_on_the_results": {"notes": ["The remaining notes are on the crystal's structure and ground state.", "The crystal's relaxation began in space group P1 with 15 atoms in the primitive cell, and ended within 0.03 Å of the higher symmetry of space group C2.", "The crystal lies 9 meV per atom above another structure of this formula, one built by analogy with a form of MnSb₂F₁₂, in space group P-1."]}, "run_times": {"this_property": ["Our DFT code, r²SCAN+rVV10 single point with Bader charges (15 atoms, 224 k-points): 20 s on 16 vCPUs (AMD EPYC)."]}}